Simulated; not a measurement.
{"material": "amorphous Al₇₁Si₂₄Y₅ oxide", "family": "silicate, aluminate and oxynitride glasses", "design": {"Al": 71, "Mg": 0, "Sr": 0, "La": 0, "Y": 5, "Sc": 0, "Ta": 0, "Ti": 0, "nitrogen": 0}, "nominal_atomic_percent": {"Al": 27.1, "Si": 9.16, "Y": 1.91, "O": 61.83}, "method": "One small cell of this glass, which a learned potential quenched from the melt. r²SCAN in the DFT code relaxed the atoms without spin, in a cell whose volume the potential had set, and HSE06 was run on the result. A gap lies between a cell's highest filled and lowest empty levels at Γ, so tail and defect states count. The formation energy is from the elements' crystals and O₂ and N₂ molecules, with no correction. The quench is many orders of magnitude faster than any real melt's, and the glass has no hydrogen or pores, so a deposited film may be denser or lighter. This composition may crystallise or unmix when it is really melted.", "check_against_measurements": "None of these values has been checked against measurements.", "atoms_in_the_cell": {"Al": 22, "O": 50, "Si": 7, "Y": 2}, "shows_crystalline_order": false, "formation_energy_ev_per_atom": -3.106, "r2scan_gap_ev": 3.957, "hse06_gap_ev": 5.038, "relaxation": {"converged": true, "steps": 4, "energy_change_ev": -0.056, "largest_force_left_ev_per_angstrom": 0.05}, "structure_from_the_learned_potential": {"cubic_cell_side_angstrom": 10.015, "positions_angstrom": {"Al": [[0.264, 8.81, 5.672], [5.597, 8.707, 6.862], [8.596, 7.659, 3.116], [5.63, 1.685, 7.913], [5.613, 2.094, 2.726], [0.659, 3.265, 0.372], [3.125, 1.592, 4.987], [7.531, 2.71, 0.229], [0.535, 6.951, 7.789], [1.091, 8.446, 2.489], [4.203, 9.283, 2.166], [2.742, 5.031, 8.93], [6.323, 9.064, 3.99], [7.07, 9.798, 1.053], [3.84, 6.756, 3.29], [7.822, 7.022, 6.134], [3.142, 2.143, 0.451], [6.634, 5.811, 1.519], [1.99, 4.558, 4.298], [0.317, 2.057, 5.237], [0.16, 6.29, 0.405], [7.67, 7.753, 9.123]], "O": [[2.642, 4.821, 2.648], [4.362, 2.65, 4.267], [6.085, 9.73, 5.58], [1.544, 6.31, 9.25], [7.998, 9.474, 9.573], [0.203, 8.232, 4.03], [5.297, 4.958, 5.445], [1.142, 0.611, 8.383], [9.425, 3.068, 6.329], [5.624, 2.576, 6.473], [2.227, 0.78, 3.695], [5.014, 8.035, 3.327], [4.353, 2.971, 1.627], [7.877, 6.071, 2.744], [9.926, 2.097, 3.485], [2.793, 7.988, 2.431], [5.224, 0.427, 3.092], [0.633, 5.394, 6.972], [3.362, 0.393, 0.925], [9.263, 2.372, 9.964], [6.684, 3.138, 3.874], [7.557, 7.803, 4.624], [9.327, 7.747, 6.655], [2.135, 3.397, 9.432], [6.894, 7.638, 7.518], [3.065, 5.958, 4.799], [3.262, 9.109, 8.694], [7.143, 4.151, 1.116], [3.468, 5.167, 7.375], [3.035, 0.601, 6.428], [6.752, 6.972, 0.308], [4.317, 1.675, 9.16], [6.865, 1.555, 1.412], [9.961, 7.361, 1.75], [1.638, 2.328, 1.547], [0.562, 9.977, 1.89], [9.934, 0.49, 5.9], [0.013, 4.689, 1.109], [3.89, 5.128, 0.208], [7.108, 2.176, 8.653], [0.225, 4.798, 4.46], [5.502, 9.924, 8.169], [1.931, 2.948, 5.145], [9.224, 6.92, 9.065], [5.028, 5.563, 2.434], [4.543, 7.416, 6.355], [8.126, 5.319, 5.946], [7.58, 9.057, 2.551], [5.372, 9.255, 0.645], [1.568, 8.397, 6.916]], "Si": [[5.589, 3.392, 5.115], [4.364, 9.981, 9.525], [9.587, 4.674, 6.03], [4.127, 5.904, 6.138], [2.248, 9.768, 7.595], [1.072, 1.254, 2.643], [3.937, 4.568, 1.687]], "Y": [[8.625, 4.077, 2.939], [9.078, 1.001, 8.187]]}}, "structure_relaxed_by_dft": {"cubic_cell_side_angstrom": 10.015, "positions_angstrom": {"Al": [[0.274, 8.82, 5.678], [5.6, 8.714, 6.865], [8.591, 7.666, 3.126], [5.62, 1.686, 7.903], [5.614, 2.089, 2.714], [0.657, 3.253, 0.374], [3.127, 1.59, 4.994], [7.511, 2.714, 0.209], [0.532, 6.959, 7.799], [1.081, 8.434, 2.49], [4.203, 9.29, 2.172], [2.747, 5.036, 8.924], [6.328, 9.066, 3.993], [7.073, 9.792, 1.044], [3.841, 6.764, 3.289], [7.832, 7.037, 6.134], [3.136, 2.131, 0.45], [6.631, 5.811, 1.517], [2.0, 4.541, 4.291], [0.312, 2.053, 5.241], [0.158, 6.283, 0.406], [7.659, 7.735, 9.121]], "O": [[2.637, 4.831, 2.639], [4.358, 2.65, 4.259], [6.071, 9.734, 5.579], [1.547, 6.309, 9.255], [8.006, 9.453, 9.573], [0.204, 8.236, 4.035], [5.307, 4.96, 5.433], [1.145, 0.614, 8.412], [9.42, 3.084, 6.309], [5.614, 2.581, 6.463], [2.232, 0.761, 3.708], [5.022, 8.034, 3.316], [4.351, 2.983, 1.618], [7.872, 6.06, 2.753], [9.937, 2.095, 3.483], [2.788, 7.988, 2.42], [5.221, 0.43, 3.096], [0.637, 5.395, 6.984], [3.36, 0.391, 0.92], [9.25, 2.379, 9.949], [6.676, 3.136, 3.872], [7.552, 7.808, 4.623], [9.336, 7.758, 6.66], [2.136, 3.401, 9.443], [6.896, 7.645, 7.508], [3.075, 5.953, 4.8], [3.27, 9.114, 8.702], [7.149, 4.152, 1.119], [3.479, 5.153, 7.367], [3.024, 0.605, 6.44], [6.744, 6.969, 0.313], [4.317, 1.675, 9.165], [6.868, 1.553, 1.404], [9.944, 7.358, 1.75], [1.636, 2.314, 1.549], [0.56, 9.971, 1.896], [9.934, 0.496, 5.925], [0.009, 4.677, 1.119], [3.898, 5.148, 0.207], [7.107, 2.162, 8.637], [0.239, 4.809, 4.451], [5.505, 9.926, 8.175], [1.93, 2.943, 5.145], [9.218, 6.902, 9.064], [5.021, 5.565, 2.431], [4.55, 7.413, 6.346], [8.142, 5.337, 5.937], [7.569, 9.058, 2.551], [5.371, 9.261, 0.647], [1.571, 8.411, 6.931]], "Si": [[5.577, 3.389, 5.106], [4.375, 9.987, 9.529], [9.6, 4.684, 6.023], [4.14, 5.899, 6.135], [2.25, 9.775, 7.613], [1.079, 1.237, 2.655], [3.934, 4.582, 1.68]], "Y": [[8.625, 4.096, 2.936], [9.07, 0.966, 8.191]]}}, "run_times": ["a learned potential's quench at 7 K/ps in LAMMPS, 4 melts to a run, 4 runs (398 to 401 atoms): 4,414 to 4,546 s each on 4 vCPUs (AMD EPYC).", "a learned potential's quench of 6 small cells in LAMMPS (81 atoms): 176 s on 4 vCPUs (AMD EPYC).", "r²SCAN relaxation, 6 runs (79 to 81 atoms): 12 to 42 s each on 16 vCPUs (AMD EPYC, Intel Xeon).", "r²SCAN single point, 6 runs (79 to 81 atoms): 5 to 11 s each on 16 vCPUs (AMD EPYC, Intel Xeon).", "HSE06 single point, 6 runs (79 to 81 atoms): 11 to 25 s each on 16 vCPUs (AMD EPYC)."]}